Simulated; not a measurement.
{"material": "Pnma BaI₂(100) on C222₁ Y₃TaO₇(010)", "family": "junctions of semiconductors and insulators", "design": {"substrate": "Y3TaO7", "film": "BaI2", "fit": 1}, "method": "One abrupt interface between two stoichiometric slabs in vacuum, at 0 K, with the film strained to the substrate. Indices are on the axes of each space group's standard setting. Each crystal was relaxed beforehand in r²SCAN+rVV10 in VASP. The learned potential PET-MAD ranked its faces and endings, and with D3 chose the arrangement, and but for magnetic metals and some other magnets set the film's thinning and inner displacements and each slab's far face, which DFT holds as they are. r²SCAN+rVV10 in our DFT code (PAW, 480 eV, dipole correction) relaxed up to 6 Å on each side of the interface, and the same atoms of each slab alone, for up to three pairs of endings. The values are those of the pair with the highest work of separation less the cost of its two cuts, which is the potential's less what the bare slabs gain in DFT. Band edges are those of the unstrained bulk crystals in HSE06, plus any spin–orbit shift from r²SCAN in VASP, lined up by the atoms' potentials in each slab's middle, and followed to the interface along any field there.", "check_against_measurements": {"summary": "The valence offsets were compared with published measurements on 103 pairs, whatever face was measured, and the conduction offsets on 40, many of them derived from measured gaps. They were 0.91 and 0.93 eV off (root mean square). Half of the valence offsets were within 0.38 eV, but 19 missed by over 1 eV, and the worst by 3.9 eV. Sorted afterwards, those with a face that is said to be made neutral by a partly filled plane, or with a warning of a field, did no better than predicting no change, and those with a gap of over 6 eV were about 1.2 eV off. The work and the dipole are unchecked. About a fifth of the library was added after this comparison: most of its magnets, ordered alloys and semimetals, every crystal of over 24 atoms, and those with Pr, Nd or a noble gas.", "properties": {"valence offset": {"bar": "missed, with a mean error in a change of 0.92 eV, against a bar of 0.35 and 1.76 for predicting no change", "least_change_taken_as_resolved": "0.95 eV"}, "conduction offset": {"bar": "missed, with a mean error in a change of 0.70 eV, against a bar of 0.35 and 1.42 for predicting no change", "least_change_taken_as_resolved": "0.95 eV"}}}, "warnings": ["Nothing tests how far the two crystals would react in time, or whether this interface could be grown. Other faces, endings or oxygen contents can give very different values."], "caution": "Some of these results are doubtful; see the notes after them.", "substrate": {"formula": "Y3TaO7", "space_group": "C222_1", "lattice_lengths_A": [7.451, 10.467, 7.424], "face": "(010)", "cells_in_the_ending": 1, "outer_planes_before_relaxing": "O, Y₂ at 1.3 Å, O₅ at 2.5 Å (the cut goes through a plane of O₆, and leaves it partly filled, with O)", "on_the_relaxed_bare_face": "each element's outermost atom lies at a depth of 0.0 Å for O, 1.3 Å for Y and 3.5 Å for Ta", "hse06_gap_eV": 5.07, "r2scan_rvv10_gap_without_spin_orbit_coupling_eV": 4.06, "spin_orbit_coupling_included": true, "bare_ionisation_energy_eV": 7.03, "bare_electron_affinity_eV": 1.97}, "film": {"formula": "BaI2", "space_group": "Pnma", "lattice_lengths_A": [8.895, 5.285, 10.696], "face": "(100)", "cells_in_the_ending": 1, "outer_planes_before_relaxing": "I, I at 1.5 Å, Ba₂ at 2.5 Å", "on_the_relaxed_bare_face": "each element's outermost atom lies at a depth of 0.0 Å for I and 2.1 Å for Ba", "note": "The lattice lengths are the unstrained crystal's, and the bare levels the strained film's.", "hse06_gap_eV": 3.9, "r2scan_rvv10_gap_without_spin_orbit_coupling_eV": 3.68, "spin_orbit_coupling_included": true, "bare_ionisation_energy_eV": 6.97, "bare_electron_affinity_eV": 3.07}, "fit": "2 cells of BaI₂(100) on 2 of Y₃TaO₇(010), with [001] along [101], in 110.6 Å² and 236 atoms; the film is strained by −0.5% and −1.7% in the plane and +1.2% along its normal", "values": {"valence_offset_eV": 0.58, "conduction_offset_eV": -0.59, "work_of_separation_J_per_m2": 0.73, "shortest_distance_across_A": 2.39, "interface_dipole_eV": 0.52, "alignment": "straddling (type I), with the lower conduction edge in BaI₂ and the higher valence edge in BaI₂"}, "standard_errors": {"work_of_separation_J_per_m2": 0.01, "valence_offset_eV": 0.08, "conduction_offset_eV": 0.08, "interface_dipole_eV": 0.02, "shortest_distance_across_A": 0.02}, "definitions": {"valence_offset_eV": "The film's valence edge less the substrate's.", "conduction_offset_eV": "The film's conduction edge less the substrate's.", "work_of_separation_J_per_m2": "The energy to part the interface into two relaxed slabs, with the film still strained.", "shortest_distance_across_A": "The shortest distance between an atom of the substrate and one of the film.", "interface_dipole_eV": "How far joining raises the film's levels against the substrate's, from where a common vacuum level puts them.", "standard_errors": "Rough allowances for tied endings, a field in a slab, charge in r²SCAN's bands or a semimetal's gap on the k-mesh. They aren't statistical, and leave out the method's own error."}, "search": ["the learned potential PET-MAD, with D3's dispersion, relaxed 32 placings of 2 pairs of endings, and has a work of separation of 0.78 J/m² for this one", "Y₃TaO₇ ends, before relaxing and in one cell of its face, in O, Y₂ at 1.3 Å, O₅ at 2.5 Å (the cut goes through a plane of O₆, and leaves it partly filled, with O)", "BaI₂ ends, before relaxing and in one cell of its face, in I, I at 1.5 Å, Ba₂ at 2.5 Å"], "other_endings": ["in the same DFT with BaI₂ ending in I, I at 1.0 Å, Ba₂ at 2.0 Å, I at 2.9 Å, which ranks 0.00 J/m² behind: valence offset +0.75 eV, conduction offset −0.42 eV, dipole +0.55 eV and work of separation 0.72 J/m², with a bare ionisation energy of 6.84 eV for BaI₂ and Ba–O nearest across (its joined cell's furthest atom, of I, moved 0.76 Å)", "another pair of endings ties with the first, in this ranking or in the potential's alone, so its values could have come first"], "bonding": "shortest distance across 2.39 Å (Ba–O, the film's atom first); contacts within 1.17 times their covalent radii and 0.7 Å of both atoms' shortest: Ba–O 1.8 per nm² at 2.39–2.51 Å, I–Y 5.4 per nm² at 3.07–3.64 Å", "structure": {"cell_A": [[7.424, 7.451, 0.0], [-7.424, 7.451, 0.0], [0.0, 0.0, 60.48]], "symbols": "O Y Y O O O O O O Y Y Ta Ta O O O O O O O Y Y Y Y O O O O O O O Y Y Ta Ta O O O O O O O Y Y Y Y O O O O O O O Y Y Ta Ta O O O O O O O Y Y Y Y O O O O O O O Y Y Ta Ta O O O O O O Y Y O O Y Y O O O O O O Y Y Ta Ta O O O O O O O Y Y Y Y O O O O O O O Y Y Ta Ta O O O O O O O Y Y Y Y O O O O O O O Y Y Ta Ta O O O O O O O Y Y Y Y O O O O O O O Y Y Ta Ta O O O O O O Y Y O I I Ba Ba I I I I Ba Ba I I I I Ba Ba I I I I Ba Ba I I I I Ba Ba I I I I Ba Ba I I I I Ba Ba I I I I Ba Ba I I I I Ba Ba I I I I Ba Ba I I", "substrate_atoms": 176, "positions_from_the_learned_potential_A": [[-5.57, 7.44, 7.38], [1.82, 5.82, 8.66], [-5.53, 9.07, 8.66], [1.86, 3.72, 9.4], [-0.17, 13.32, 9.71], [-3.54, 9.02, 9.7], [3.83, 5.86, 9.67], [-0.11, 9.03, 9.66], [-5.57, 7.45, 10.28], [3.6, 3.93, 10.93], [0.11, 3.52, 10.93], [-3.66, 7.48, 10.84], [-0.05, 7.42, 10.84], [-1.86, 7.45, 11.61], [0.18, 1.53, 12.22], [3.53, 5.93, 12.22], [-4.0, 8.75, 12.3], [0.3, 6.17, 12.31], [-1.86, 11.18, 12.02], [1.85, 3.73, 12.28], [-1.9, 9.18, 13.32], [5.62, 5.72, 13.32], [1.8, 1.94, 13.69], [1.91, 5.51, 13.69], [-1.86, 7.45, 14.69], [-5.57, 7.45, 14.79], [-0.31, 9.8, 14.8], [4.02, 5.1, 14.8], [-3.52, 9.65, 14.85], [-0.19, 12.7, 14.85], [1.86, 3.73, 15.43], [-3.71, 7.65, 16.14], [0.0, 7.26, 16.14], [3.71, 3.73, 16.14], [-0.0, 3.72, 16.14], [-1.86, 11.18, 16.84], [0.19, 5.25, 17.43], [-3.9, 9.65, 17.43], [3.4, 5.1, 17.47], [0.31, 2.35, 17.47], [-1.86, 7.45, 17.49], [-5.57, 7.45, 17.59], [-1.91, 12.91, 18.57], [-1.8, 9.44, 18.57], [1.8, 5.72, 18.94], [-5.51, 9.19, 18.94], [-1.86, 11.18, 19.92], [1.86, 3.73, 20.02], [-0.31, 13.53, 20.04], [-3.4, 8.82, 20.04], [3.9, 5.93, 20.08], [-0.19, 8.98, 20.08], [-5.57, 7.45, 20.67], [3.71, 3.92, 21.37], [-0.0, 3.53, 21.37], [-3.71, 7.46, 21.37], [0.0, 7.44, 21.37], [-1.86, 7.45, 22.08], [0.19, 1.52, 22.66], [3.52, 5.93, 22.66], [-4.02, 8.82, 22.71], [0.31, 6.08, 22.71], [-1.86, 11.18, 22.72], [1.86, 3.73, 22.82], [-1.92, 9.24, 23.82], [5.61, 5.67, 23.79], [1.8, 2.01, 24.2], [1.91, 5.45, 24.2], [-1.93, 7.44, 25.15], [-5.57, 7.45, 25.45], [-0.29, 9.79, 25.27], [4.01, 5.0, 25.19], [-3.54, 9.69, 25.29], [-0.2, 12.67, 25.27], [1.85, 3.75, 25.95], [-3.63, 7.73, 26.58], [-0.14, 7.27, 26.47], [3.67, 3.8, 26.68], [0.06, 3.74, 26.76], [-1.85, 11.17, 27.26], [0.08, 5.4, 27.84], [-3.82, 9.65, 27.85], [3.61, 5.37, 27.81], [0.18, 2.41, 28.1], [-1.84, 7.52, 27.9], [-1.84, 12.88, 28.86], [-1.82, 9.49, 28.91], [-1.63, 11.19, 30.21], [1.86, 7.44, 7.38], [-5.61, 5.82, 8.66], [1.9, 9.07, 8.66], [1.86, 11.17, 9.4], [-0.17, 5.87, 9.71], [3.88, 9.02, 9.7], [-3.6, 5.86, 9.67], [-0.11, 1.58, 9.66], [1.86, 7.45, 10.28], [-3.82, 3.93, 10.93], [0.11, 10.97, 10.93], [3.77, 7.48, 10.84], [7.37, 7.42, 10.84], [5.57, 7.45, 11.61], [0.18, 8.98, 12.22], [-3.89, 5.93, 12.22], [3.42, 8.75, 12.3], [0.3, 13.62, 12.31], [-1.86, 3.73, 12.02], [1.85, 11.18, 12.28], [5.52, 9.18, 13.32], [-1.81, 5.72, 13.32], [1.8, 9.4, 13.69], [1.91, 12.96, 13.69], [5.57, 7.45, 14.69], [1.86, 7.45, 14.79], [-0.31, 2.35, 14.8], [-3.4, 5.1, 14.8], [3.9, 9.65, 14.85], [-0.19, 5.25, 14.85], [1.86, 11.18, 15.43], [3.71, 7.65, 16.14], [0.0, 14.71, 16.14], [-3.71, 3.73, 16.14], [0.0, 11.17, 16.14], [-1.86, 3.73, 16.84], [0.19, 12.7, 17.43], [3.52, 9.65, 17.43], [-4.02, 5.1, 17.47], [0.31, 9.8, 17.47], [5.57, 7.45, 17.49], [1.86, 7.45, 17.59], [-1.91, 5.46, 18.57], [-1.8, 1.99, 18.57], [-5.62, 5.72, 18.94], [1.91, 9.19, 18.94], [-1.86, 3.73, 19.92], [1.86, 11.18, 20.02], [-0.31, 6.08, 20.04], [4.02, 8.82, 20.04], [-3.52, 5.93, 20.08], [-0.19, 1.52, 20.08], [1.86, 7.45, 20.67], [-3.71, 3.92, 21.37], [-0.0, 10.98, 21.37], [3.71, 7.46, 21.37], [-0.0, 14.9, 21.37], [5.57, 7.45, 22.08], [0.19, 8.98, 22.66], [-3.9, 5.93, 22.66], [3.4, 8.82, 22.71], [0.31, 13.53, 22.71], [-1.86, 3.73, 22.72], [1.86, 11.18, 22.82], [5.53, 9.25, 23.85], [-1.8, 5.67, 23.8], [1.82, 9.44, 24.19], [1.91, 12.89, 24.18], [5.53, 7.43, 25.16], [1.87, 7.45, 25.46], [-0.28, 2.34, 25.37], [-3.39, 4.9, 25.13], [3.89, 9.63, 25.32], [-0.19, 5.25, 25.29], [1.85, 11.17, 25.92], [3.84, 7.7, 26.59], [-0.14, 14.64, 26.47], [-3.75, 3.78, 26.66], [0.05, 11.12, 26.71], [-1.87, 3.77, 27.3], [0.1, 12.77, 27.83], [3.62, 9.63, 27.89], [-3.87, 5.39, 27.7], [0.19, 9.65, 27.89], [5.63, 7.54, 27.96], [-1.93, 5.52, 28.82], [-1.85, 2.15, 28.97], [-2.05, 3.93, 30.31], [4.68, 5.51, 53.1], [-2.19, 2.32, 52.22], [2.8, 7.35, 50.98], [0.65, 1.44, 50.59], [2.97, 3.8, 50.0], [5.96, 6.8, 48.86], [-0.81, 3.72, 48.25], [2.16, 6.7, 47.35], [4.46, 9.02, 46.38], [2.6, 3.43, 46.36], [0.3, 1.11, 45.39], [4.74, 5.57, 44.37], [0.4, 4.94, 43.87], [4.84, 9.4, 42.85], [2.54, 7.08, 41.88], [0.68, 1.49, 41.85], [2.98, 3.81, 40.89], [5.96, 6.8, 39.86], [-0.82, 3.71, 39.37], [2.16, 6.7, 38.35], [4.46, 9.02, 37.38], [2.6, 3.43, 37.35], [0.3, 1.11, 36.38], [4.81, 5.59, 35.41], [0.37, 4.91, 34.86], [4.84, 9.49, 33.96], [2.54, 7.04, 33.22], [1.04, 1.45, 33.01], [2.58, 4.14, 31.48], [5.76, 7.29, 31.3], [0.97, 9.24, 53.1], [-5.91, 6.05, 52.22], [-0.91, 11.07, 50.98], [-3.06, 5.17, 50.59], [-0.74, 7.52, 50.0], [2.25, 10.52, 48.86], [-4.52, 7.44, 48.25], [-1.56, 10.42, 47.35], [0.74, 12.74, 46.38], [-1.11, 7.15, 46.36], [-3.41, 4.83, 45.39], [1.03, 9.29, 44.37], [-3.32, 8.66, 43.87], [1.13, 13.12, 42.85], [-1.17, 10.8, 41.88], [-3.03, 5.21, 41.85], [-0.73, 7.53, 40.89], [2.25, 10.52, 39.86], [-4.54, 7.43, 39.37], [-1.56, 10.42, 38.35], [0.74, 12.74, 37.38], [-1.11, 7.15, 37.35], [-3.41, 4.83, 36.38], [0.92, 9.28, 35.32], [-3.31, 8.74, 34.76], [1.3, 12.92, 33.55], [-1.46, 10.95, 32.62], [-2.65, 5.06, 32.52], [-0.27, 7.6, 31.21], [-4.15, 7.52, 30.55]], "relaxed_positions_A": [[-5.57, 7.44, 7.38], [1.82, 5.82, 8.66], [-5.53, 9.07, 8.66], [1.86, 3.72, 9.4], [-0.17, 13.32, 9.71], [-3.54, 9.02, 9.7], [3.83, 5.86, 9.67], [-0.11, 9.03, 9.66], [-5.57, 7.45, 10.28], [3.6, 3.93, 10.93], [0.11, 3.52, 10.93], [-3.66, 7.48, 10.84], [-0.05, 7.42, 10.84], [-1.86, 7.45, 11.61], [0.18, 1.53, 12.22], [3.53, 5.93, 12.22], [-4.0, 8.75, 12.3], [0.3, 6.17, 12.31], [-1.86, 11.18, 12.02], [1.85, 3.73, 12.28], [-1.9, 9.18, 13.32], [5.62, 5.72, 13.32], [1.8, 1.94, 13.69], [1.91, 5.51, 13.69], [-1.86, 7.45, 14.69], [-5.57, 7.45, 14.79], [-0.31, 9.8, 14.8], [4.02, 5.1, 14.8], [-3.52, 9.65, 14.85], [-0.19, 12.7, 14.85], [1.86, 3.73, 15.43], [-3.71, 7.65, 16.14], [0.0, 7.26, 16.14], [3.71, 3.73, 16.14], [0.0, 3.72, 16.14], [-1.86, 11.18, 16.84], [0.19, 5.25, 17.43], [-3.9, 9.65, 17.43], [3.4, 5.1, 17.47], [0.31, 2.35, 17.47], [-1.86, 7.45, 17.49], [-5.57, 7.45, 17.59], [-1.91, 12.91, 18.57], [-1.8, 9.44, 18.57], [1.8, 5.72, 18.94], [-5.51, 9.19, 18.94], [-1.86, 11.18, 19.92], [1.86, 3.73, 20.02], [-0.31, 13.53, 20.04], [-3.4, 8.82, 20.04], [3.9, 5.93, 20.08], [-0.19, 8.98, 20.08], [-5.57, 7.45, 20.67], [3.71, 3.92, 21.37], [0.0, 3.53, 21.37], [-3.71, 7.46, 21.37], [0.0, 7.44, 21.37], [-1.86, 7.45, 22.08], [0.19, 1.52, 22.66], [3.52, 5.93, 22.66], [-4.02, 8.82, 22.71], [0.31, 6.08, 22.71], [-1.86, 11.18, 22.72], [1.86, 3.73, 22.82], [-1.92, 9.23, 23.8], [5.62, 5.67, 23.77], [1.8, 2.01, 24.2], [1.91, 5.45, 24.2], [-1.91, 7.44, 25.14], [-5.57, 7.45, 25.43], [-0.3, 9.81, 25.25], [4.02, 4.97, 25.16], [-3.54, 9.68, 25.28], [-0.19, 12.67, 25.26], [1.84, 3.76, 25.96], [-3.63, 7.73, 26.55], [-0.13, 7.28, 26.47], [3.68, 3.79, 26.66], [0.04, 3.74, 26.74], [-1.85, 11.17, 27.27], [0.07, 5.4, 27.83], [-3.82, 9.64, 27.83], [3.6, 5.37, 27.78], [0.18, 2.39, 28.06], [-1.84, 7.52, 27.9], [-1.85, 12.88, 28.84], [-1.83, 9.49, 28.89], [-1.65, 11.19, 30.2], [1.86, 7.44, 7.38], [-5.61, 5.82, 8.66], [1.9, 9.07, 8.66], [1.86, 11.17, 9.4], [-0.17, 5.87, 9.71], [3.88, 9.02, 9.7], [-3.6, 5.86, 9.67], [-0.11, 1.58, 9.66], [1.86, 7.45, 10.28], [-3.82, 3.93, 10.93], [0.11, 10.97, 10.93], [3.77, 7.48, 10.84], [7.37, 7.42, 10.84], [5.57, 7.45, 11.61], [0.18, 8.98, 12.22], [-3.89, 5.93, 12.22], [3.42, 8.75, 12.3], [0.3, 13.62, 12.31], [-1.86, 3.73, 12.02], [1.85, 11.18, 12.28], [5.52, 9.18, 13.32], [-1.81, 5.72, 13.32], [1.8, 9.4, 13.69], [1.91, 12.96, 13.69], [5.57, 7.45, 14.69], [1.86, 7.45, 14.79], [-0.31, 2.35, 14.8], [-3.4, 5.1, 14.8], [3.9, 9.65, 14.85], [-0.19, 5.25, 14.85], [1.86, 11.18, 15.43], [3.71, 7.65, 16.14], [0.0, 14.71, 16.14], [-3.71, 3.73, 16.14], [0.0, 11.17, 16.14], [-1.86, 3.73, 16.84], [0.19, 12.7, 17.43], [3.52, 9.65, 17.43], [-4.02, 5.1, 17.47], [0.31, 9.8, 17.47], [5.57, 7.45, 17.49], [1.86, 7.45, 17.59], [-1.91, 5.46, 18.57], [-1.8, 1.99, 18.57], [-5.62, 5.72, 18.94], [1.91, 9.19, 18.94], [-1.86, 3.73, 19.92], [1.86, 11.18, 20.02], [-0.31, 6.08, 20.04], [4.02, 8.82, 20.04], [-3.52, 5.93, 20.08], [-0.19, 1.52, 20.08], [1.86, 7.45, 20.67], [-3.71, 3.92, 21.37], [0.0, 10.98, 21.37], [3.71, 7.46, 21.37], [0.0, 14.9, 21.37], [5.57, 7.45, 22.08], [0.19, 8.98, 22.66], [-3.9, 5.93, 22.66], [3.4, 8.82, 22.71], [0.31, 13.53, 22.71], [-1.86, 3.73, 22.72], [1.86, 11.18, 22.82], [5.53, 9.24, 23.83], [-1.8, 5.68, 23.78], [1.81, 9.45, 24.19], [1.91, 12.89, 24.18], [5.54, 7.43, 25.15], [1.87, 7.45, 25.44], [-0.29, 2.35, 25.34], [-3.39, 4.91, 25.13], [3.9, 9.64, 25.31], [-0.19, 5.25, 25.28], [1.85, 11.17, 25.93], [3.84, 7.7, 26.57], [-0.13, 14.65, 26.47], [-3.75, 3.77, 26.65], [0.04, 11.13, 26.68], [-1.87, 3.76, 27.31], [0.1, 12.78, 27.81], [3.63, 9.62, 27.88], [-3.88, 5.37, 27.7], [0.18, 9.65, 27.87], [5.63, 7.54, 27.96], [-1.94, 5.52, 28.81], [-1.84, 2.14, 28.96], [-2.05, 3.94, 30.31], [4.67, 5.52, 53.1], [-2.21, 2.33, 52.21], [2.79, 7.35, 50.98], [0.64, 1.45, 50.59], [2.96, 3.8, 49.99], [5.95, 6.8, 48.86], [-0.82, 3.72, 48.24], [2.14, 6.7, 47.34], [4.45, 9.02, 46.38], [2.59, 3.43, 46.35], [0.29, 1.11, 45.38], [4.73, 5.57, 44.36], [0.38, 4.94, 43.87], [4.83, 9.4, 42.84], [2.53, 7.08, 41.88], [0.67, 1.49, 41.85], [2.97, 3.81, 40.88], [5.95, 6.8, 39.86], [-0.84, 3.71, 39.36], [2.14, 6.7, 38.34], [4.45, 9.02, 37.38], [2.59, 3.43, 37.35], [0.29, 1.11, 36.38], [4.79, 5.6, 35.42], [0.36, 4.93, 34.87], [4.83, 9.5, 33.95], [2.53, 7.06, 33.17], [1.04, 1.43, 32.99], [2.51, 4.14, 31.45], [5.74, 7.24, 31.32], [0.96, 9.24, 53.1], [-5.92, 6.05, 52.21], [-0.92, 11.08, 50.98], [-3.07, 5.18, 50.59], [-0.75, 7.53, 49.99], [2.24, 10.53, 48.86], [-4.53, 7.45, 48.24], [-1.57, 10.43, 47.34], [0.73, 12.75, 46.38], [-1.12, 7.16, 46.35], [-3.42, 4.84, 45.38], [1.02, 9.3, 44.36], [-3.33, 8.67, 43.87], [1.12, 13.13, 42.84], [-1.19, 10.81, 41.88], [-3.04, 5.22, 41.85], [-0.74, 7.54, 40.88], [2.24, 10.53, 39.86], [-4.55, 7.44, 39.36], [-1.57, 10.43, 38.34], [0.73, 12.75, 37.38], [-1.12, 7.16, 37.35], [-3.42, 4.84, 36.38], [0.95, 9.28, 35.37], [-3.32, 8.76, 34.78], [1.29, 12.9, 33.58], [-1.49, 10.99, 32.57], [-2.64, 5.05, 32.48], [-0.3, 7.66, 31.26], [-4.21, 7.52, 30.56]], "largest_force_eV_per_A": 0.052}, "notes_on_the_results": {"warnings": ["Y₃TaO₇'s bare levels, and so the dipole, are those of its partly filled plane, and may be far from a real surface's. So may the line-up, where the crystals hardly bond.", "The joined cell has rearranged, moving an atom of I in BaI₂ by 4.1 Å, and another search could end elsewhere.", "Alone, the slab of BaI₂ has rearranged, moving an atom of I by 3.9 Å. Its bare levels are that slab's, and the work is measured against it."]}, "run_times": ["structure search with the learned potential PET-MAD and D3 (236 atoms): 803 s on 16 vCPUs (AMD EPYC).", "r²SCAN+rVV10 potentials and edges of a bulk crystal in our DFT code, 2 runs (12 to 22 atoms): 6 to 15 s each on 16 vCPUs (AMD EPYC).", "HSE06 band edges of a bulk crystal in our DFT code (22 atoms): 13 s on 60 vCPUs (AMD EPYC).", "HSE06 band edges of a bulk crystal in our DFT code (12 atoms): 20 s on 16 vCPUs (AMD EPYC).", "r²SCAN+rVV10 relaxation of a slab in our DFT code, 5 runs (60 to 236 atoms): 44 to 1,108 s each on 16 vCPUs (AMD EPYC, Intel Xeon).", "r²SCAN+rVV10 single point of a slab in our DFT code, 5 runs (60 to 236 atoms): 32 to 423 s each on 16 vCPUs (AMD EPYC)."]}